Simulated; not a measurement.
{"series": "Adsorption of the methylaluminium chlorides on β-Si₃N₄(0001) with 6.0 Si–H and 6.0 NH per nm², beyond DFT", "what_changes": "the number of Cl", "about": "These values are gathered from the members' own records, and the series may have further members that aren't given here. A pair of members is compared in the methods that have both. The methods disagree on it if two put it in opposite orders, each by more than any stated margin, and it's otherwise too close to tell if one is within that margin. Signs are counted likewise. A percentage is null where the mean size is within the margin. Agreement between methods doesn't show that they're right.", "quantities": [{"quantity": "adsorption energy, in eV", "methods_and_checks": ["Plane-wave PAW DFT, with one adsorbate in a periodic slab's cell. A learned potential proposed the poses, r²SCAN+rVV10 relaxed the best, and the other functionals took its lowest structure, which they relaxed again on metals and left as it was elsewhere, so another form may be lower in them. Each value is for the lowest structure found in which the adsorbate stays whole, counted from the clean slab and the free adsorbate, and is negative for binding. A member that reacted in every start, or in effect in its lowest structure, is missing. Reactions weren't searched for and no barrier was calculated, so a member with no remark on a lower product may be only metastable too. Members can also differ in their cell, as each one's coverage shows, and unlike surfaces in their slab's thickness and in how fully they're ended. The methods beyond DFT are single points on r²SCAN+rVV10's structures. The RPA takes the whole slab and PBEsol's orbitals, and rSE adds renormalised single excitations. A CCSD(T)-corrected value is RPA+rSE's on the slab, or failing that r²SCAN+rVV10's, plus CCSD(T)'s difference from it on a capped cluster."], "members": [{"member": "AlMe3", "note": "0.7 per nm²; Al bonded to the surface's N at 2.19 Å; counted from the monomer, though its vapour can be largely dimers; in r²SCAN+rVV10 its class is unchecked against measurements; in CCSD(T) its class is unchecked against measurements", "CCSD(T)-corrected": -0.92, "RPA+rSE": -0.99, "RPA": -0.78, "r²SCAN+rVV10": -0.99, "rev-vdW-DF2": -0.87, "RPBE-D3": -0.9, "HSE06-D3": -1.1, "ωB97M-V": -1.06}, {"member": "AlMe2Cl", "note": "0.7 per nm²; Al bonded to the surface's N at 2.13 Å, hydrogen-bonded; counted from the monomer, though its vapour can be largely dimers; in r²SCAN+rVV10 its class is unchecked against measurements; in CCSD(T) its class is unchecked against measurements", "CCSD(T)-corrected": -1.08, "RPA+rSE": -1.14, "RPA": -0.94, "r²SCAN+rVV10": -1.14, "rev-vdW-DF2": -1.02, "RPBE-D3": -1.06, "HSE06-D3": -1.28, "ωB97M-V": -1.21}, {"member": "AlCl3", "note": "0.7 per nm²; Al bonded to the surface's N at 2.03 Å, hydrogen-bonded; counted from the monomer, though its vapour can be largely dimers; in r²SCAN+rVV10 its class is unchecked against measurements; in CCSD(T) its class is unchecked against measurements", "CCSD(T)-corrected": -1.53, "RPA+rSE": -1.58, "RPA": -1.39, "r²SCAN+rVV10": -1.58, "rev-vdW-DF2": -1.46, "RPBE-D3": -1.51, "HSE06-D3": -1.78, "ωB97M-V": -1.66}], "agreement": {"margin": 0.05, "all methods": {"on_each_member's_sign": {"agree": 3, "disagree": 0}, "on_each_pair's_order": {"agree": 3, "disagree": 0}}, "RPA+rSE against CCSD(T)-corrected": {"on_each_member's_sign": {"agree": 3, "disagree": 0}, "on_each_pair's_order": {"agree": 3, "disagree": 0}, "mean_difference": -0.06, "mean_absolute_difference_as_percent_of_the_mean_size": 5.1, "mean_absolute_difference_in_changes_between_members_as_percent_of_their_mean_size": 3.3}, "RPA against CCSD(T)-corrected": {"on_each_member's_sign": {"agree": 3, "disagree": 0}, "on_each_pair's_order": {"agree": 3, "disagree": 0}, "mean_difference": 0.14, "mean_absolute_difference_as_percent_of_the_mean_size": 11.9, "mean_absolute_difference_in_changes_between_members_as_percent_of_their_mean_size": 0.0}, "r²SCAN+rVV10 against CCSD(T)-corrected": {"on_each_member's_sign": {"agree": 3, "disagree": 0}, "on_each_pair's_order": {"agree": 3, "disagree": 0}, "mean_difference": -0.06, "mean_absolute_difference_as_percent_of_the_mean_size": 5.1, "mean_absolute_difference_in_changes_between_members_as_percent_of_their_mean_size": 3.3}, "rev-vdW-DF2 against CCSD(T)-corrected": {"on_each_member's_sign": {"agree": 3, "disagree": 0}, "on_each_pair's_order": {"agree": 3, "disagree": 0}, "mean_difference": 0.06, "mean_absolute_difference_as_percent_of_the_mean_size": 5.1, "mean_absolute_difference_in_changes_between_members_as_percent_of_their_mean_size": 3.3}, "RPBE-D3 against CCSD(T)-corrected": {"on_each_member's_sign": {"agree": 3, "disagree": 0}, "on_each_pair's_order": {"agree": 3, "disagree": 0}, "mean_difference": 0.02, "mean_absolute_difference_as_percent_of_the_mean_size": 1.7, "mean_absolute_difference_in_changes_between_members_as_percent_of_their_mean_size": 0.0}, "HSE06-D3 against CCSD(T)-corrected": {"on_each_member's_sign": {"agree": 3, "disagree": 0}, "on_each_pair's_order": {"agree": 3, "disagree": 0}, "mean_difference": -0.21, "mean_absolute_difference_as_percent_of_the_mean_size": 17.8, "mean_absolute_difference_in_changes_between_members_as_percent_of_their_mean_size": 11.5}, "ωB97M-V against CCSD(T)-corrected": {"on_each_member's_sign": {"agree": 3, "disagree": 0}, "on_each_pair's_order": {"agree": 3, "disagree": 0}, "mean_difference": -0.133, "mean_absolute_difference_as_percent_of_the_mean_size": 11.3, "mean_absolute_difference_in_changes_between_members_as_percent_of_their_mean_size": 1.6}}}]}